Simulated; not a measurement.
{"formula": "Fr2RbCmF6", "space_group": "Fm-3m", "property": "orbital make-up of the electronic states", "method": {"name": "r²SCAN, with Löwdin's projections of the states", "program": "our DFT code", "known_error": "In our tests on 61 crystals, our DFT code and VASP agreed within 0.05 eV on a centre and 1 point on a share nine times in ten, but another choice of orbitals often changes a share by 10 to 60% of itself, and typically moves a centre by 0.1 eV, or by 0.3 for an early metal's d and 0.7 for a metal's p."}, "notes": ["Our DFT code projects the states on free atoms' orbitals, made orthogonal by Löwdin's method, and our own script averages over energy, so counts and shares are approximate.", "A shell's centre is the mean energy of the middle 80% of its filled states, over all its element's atoms, and its marks are the means around their 10% and 90% points. Its count includes its share of the bonds, so a formally empty shell has one too.", "What a shell has below the lowest energy that is counted, as in the 2s bands of N, O and F, is left out, so its count can be short.", "Energies are from the valence-band top, and states are counted down to −12 eV, or −17 for Rb 4p. A shell may have gaps between its marks, so its centre is a mean and needn't be a level. Weight in a distant band can pull a mark far out, and the centre too.", "In reality the 5f states of Cm are much changed by spin–orbit coupling and by correlation, which are left out, so their figures are only a rough guide.", "The shares of the highest filled and the lowest empty state are means over any states that are degenerate with them. Those within 0.3 eV can differ, since a flatter band nearby can outweigh that state.", "The d shell of Cm is wide enough to take in part of the neighbours' states, so its weight in the filled states can be too high.", "These states are calculated without spin–orbit coupling, which would split Rb 4p.", "The remaining notes are on the crystal's structure and ground state.", "Nearly all the compounds of Cm and Fr from which the hull is built are copies of like elements' compounds, so a missing competing phase is likelier than usual.", "The gap of a halide in r²SCAN is typically 25 to 35% too narrow, by our tests.", "With spin–orbit coupling a gap in r²SCAN is usually too narrow, so it needn't be nearer the real one than the gap without.", "r²SCAN can choose the wrong magnetic order, or give one to a crystal that really has none."], "caution": "Some of these results are doubtful; see the notes after them.", "values": {"filled_shells": {"Rb 4p": {"electrons_per_atom": 6.0, "centre_eV": -9.01, "lower_mark_eV": -9.0, "upper_mark_eV": -8.2}, "Cm 6d": {"electrons_per_atom": 1.0, "centre_eV": -3.94, "lower_mark_eV": -5.9, "upper_mark_eV": -3.6}, "Cm 5f": {"electrons_per_atom": 7.1, "centre_eV": -0.41, "lower_mark_eV": -2.3, "upper_mark_eV": 0.0}, "F 2p": {"electrons_per_atom": 5.7, "centre_eV": -3.37, "lower_mark_eV": -4.0, "upper_mark_eV": -2.9}}, "shares_within_0.3_eV_of_the_valence_band_top_percent": {"Cm 5f": 83, "F 2p": 15, "the rest": 1}, "shares_within_0.3_eV_of_the_conduction_band_bottom_percent": {"F 2p": 1, "the rest": 99}, "shares_of_the_highest_filled_state_percent": {"Cm 5f": 82, "F 2p": 17, "the rest": 1}, "shares_of_the_lowest_empty_state_percent": {"the rest": 100}, "other_spins_edge_below_the_valence_band_top_eV": 2.73, "other_spins_edge_above_the_conduction_band_bottom_eV": 0.1, "top_and_bottom_have_opposite_spins": false}, "structure": {"cell": {"a": 9.879}, "sites": [["Fr", "8c", 0.25, 0.25, 0.25], ["Rb", "4a", 0, 0, 0], ["Cm", "4b", 0.5, 0.5, 0.5], ["F", "24e", 0.2707, 0, 0]], "relaxed_in": "r²SCAN", "starting_structure": "a guess, made by putting other elements into another crystal's structure, with its cell estimated from like compounds, by learned potentials and a fit to DFT's volumes"}, "ground_state": {"method": "r²SCAN", "program": "our DFT code", "energy_above_hull_meV_per_atom": 13, "magnetic_order": "ferromagnetic", "kind_of_order_is_decided_in_this_method": false}, "notes_on_the_results": {"notes": ["The highest energy at which Rb 4p holds most of the states is −8.95 eV, and the next band begins 2.05 eV above that.", "The rest of the states lies in shells that aren't named, such as most elements' outer s, or in no orbital, as between the atoms. At the conduction-band bottom it is so large that the named shells are a poor description. Most metals' empty p shells aren't projected on, so their neighbours' counts and shares take in part of that weight.", "The remaining notes are on the crystal's structure and ground state.", "The magnetic order is undecided, since the lowest states are too close to rank with confidence.", "The gap depends on the order: in r²SCAN and on the same k-points, another state, with opposed spins and no net moment, has a gap that is 0.07 eV wider."]}, "run_times": {"this_property": ["Our DFT code, r²SCAN single point with density of states (10 atoms, 5×5×5 k-mesh, 10×10×10 k-mesh for the density of states, spin-polarised): 27 s on 16 vCPUs (Intel Xeon)."]}}